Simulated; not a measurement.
{"formula": "Sc5Mg4Pd2", "space_group": "Pbam", "property": "orbital make-up of the electronic states", "method": {"name": "r²SCAN, with Löwdin's projections of the states", "program": "our DFT code", "known_error": "In our tests on 61 crystals, our DFT code and VASP agreed within 0.05 eV on a centre and 1 point on a share nine times in ten, but another choice of orbitals often changes a share by 10 to 60% of itself, and typically moves a centre by 0.1 eV, or by 0.3 for an early metal's d and 0.7 for a metal's p."}, "notes": ["Our DFT code projects the states on free atoms' orbitals, made orthogonal by Löwdin's method, and our own script averages over energy, so counts and shares are approximate.", "A shell's centre is the mean energy of the middle 80% of its filled states, over all its element's atoms, and its marks are the means around their 10% and 90% points. Its count includes its share of the bonds, so a formally empty shell has one too.", "Energies are from the Fermi level, and states are counted down to −12 eV, or −17 for Sc 3d. A shell may have gaps between its marks, so its centre is a mean and needn't be a level. Weight in a distant band can pull a mark far out, and the centre too.", "Densities of states are of both spins, and are converged to about 5%, except beside narrow peaks and in dips. Those at the Fermi level are averaged over about 0.1 eV, so beside a steep edge they take in its tail.", "The rest of the states lies in shells that aren't named, such as most elements' outer s, or in no orbital, as between the atoms. Most metals' empty p shells aren't projected on, so their neighbours' counts and shares take in part of that weight.", "The d shell of Sc is wide enough to take in part of the neighbours' states, so its weight in the filled states and at the Fermi level can be too high."], "values": {"filled_shells": {"Sc 3d": {"electrons_per_atom": 2.0, "centre_eV": -1.3, "lower_mark_eV": -3.8, "upper_mark_eV": -0.1}, "Pd 4d": {"electrons_per_atom": 9.3, "centre_eV": -3.71, "lower_mark_eV": -4.3, "upper_mark_eV": -2.9}}, "states_at_the_fermi_level_per_eV_per_atom": 0.9, "mean_states_per_eV_per_atom_in_ranges_from_the_fermi_level": {"−1.5 to 0 eV": 0.66, "−0.3 to 0 eV": 0.88, "0 to 0.3 eV": 0.79, "0 to 1.5 eV": 0.87}, "shares_at_the_fermi_level_percent": {"Sc 3d": 68, "Pd 4d": 2, "the rest": 30}, "states_at_the_fermi_level_per_eV_per_atom_of_its_element": {"Sc 3d": 1.34, "Pd 4d": 0.088}}, "structure": {"cell": {"a": 7.83, "b": 17.969, "c": 3.346}, "sites": [["Sc", "2a", 0, 0, 0], ["Sc", "4g", 0.1296, 0.4156, 0], ["Sc", "4g", 0.2342, 0.7214, 0], ["Mg", "4h", 0.057, 0.8503, 0.5], ["Mg", "4h", 0.2011, 0.5678, 0.5], ["Pd", "4h", 0.0475, 0.3044, 0.5]], "relaxed_in": "r²SCAN", "starting_structure": "a guess, made by putting other elements into another crystal's structure, and relaxing or resizing it with learned potentials"}, "ground_state": {"method": "r²SCAN", "program": "our DFT code", "energy_above_hull_meV_per_atom": 0, "magnetic_order": "none"}, "notes_on_the_results": {"notes": ["Within 1.5 eV of the Fermi level the density of states, per eV and atom and averaged over about 0.1 eV, is highest (1.23) at +1.30 eV. Within 1.5 eV of the Fermi level it is lowest (0.41) at the lower end of that range."]}, "run_times": {"this_property": ["Our DFT code, r²SCAN single point with density of states (22 atoms, 165 k-points, 720-point k-mesh for the density of states): 1.8 min on 16 vCPUs (AMD EPYC)."]}}